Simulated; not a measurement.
{"series": "Ordered monolayers: R–SH → RS* + H*; bare tetragonal SrTiO₃(001), SrO-ended; 4.95 molecules per nm²", "what_changes": "the tail", "about": "These values are gathered from the members' own records, and the series may have further members that aren't given here. A pair of members is compared in the methods that have both. The methods disagree on it if two put it in opposite orders, each by more than any stated margin, and it's otherwise too close to tell if one is within that margin. Signs are counted likewise. A percentage is null where the mean size is within the margin. Agreement between methods doesn't show that they're right.", "quantities": [{"quantity": "the energy of the equation, per molecule, in eV", "methods_and_checks": ["Plane-wave PAW DFT in VASP 6.6.1, at 0 K with no vibrations. rev-vdW-DF2 relaxed the structures, and r²SCAN+rVV10, optB88-vdW and BEEF-vdW are single points on those. This slab is thin: with four more planes, one layer's change of work function grew by 0.29 eV (12%), and the energy moved by at most 0.05 eV (4%). These calculations missed our marks against measured monolayers, as their changes of work function are off by 69 to 87%, mostly too negative, and their energies are unchecked. A second, harder search of 55 random layers found a packing over 0.1 eV lower for 3 of them, by up to 0.3 eV (16%). It moved their changes of work function, which depend strongly on the packing, by about 0.14 eV (12%) on average, and by up to 1.6 eV."], "members": [{"member": "R = butyl", "note": "Protons moved as it relaxed. In each cell the molecules have given 2 to the face, where by the equation they give 3. The values are of the relaxed structure.", "rev-vdW-DF2": -1.41, "r²SCAN+rVV10": -1.53, "optB88-vdW": -1.6, "BEEF-vdW": -1.2}, {"member": "R = phenyl", "note": "Protons moved as it relaxed. In each cell the molecules have given 2 to the face, where by the equation they give 3. The values are of the relaxed structure.", "rev-vdW-DF2": -1.46, "r²SCAN+rVV10": -1.64, "optB88-vdW": -1.66, "BEEF-vdW": -1.11}, {"member": "R = octyl", "note": "Protons moved as it relaxed. In each cell the molecules have given 2 to the face, where by the equation they give 3. The values are of the relaxed structure.", "rev-vdW-DF2": -1.71, "r²SCAN+rVV10": -1.85, "optB88-vdW": -2.05, "BEEF-vdW": -1.4}, {"member": "R = dodecyl", "note": "Protons moved as it relaxed. In each cell the molecules have given 2 to the face, where by the equation they give 3. The values are of the relaxed structure.", "rev-vdW-DF2": -2.08, "r²SCAN+rVV10": -2.22, "optB88-vdW": -2.56, "BEEF-vdW": -1.7}, {"member": "R = octadecyl", "note": "Protons moved as it relaxed. In each cell the molecules have given 2 to the face, where by the equation they give 3. The values are of the relaxed structure.", "rev-vdW-DF2": -2.59, "r²SCAN+rVV10": -2.73, "optB88-vdW": -3.28, "BEEF-vdW": -2.13}], "agreement": {"margin": 0.1, "all methods": {"on_each_member's_sign": {"agree": 5, "disagree": 0}, "on_each_pair's_order": {"agree": 9, "disagree": 0, "too_close_to_tell": 1}}, "r²SCAN+rVV10 against rev-vdW-DF2": {"on_each_member's_sign": {"agree": 5, "disagree": 0}, "on_each_pair's_order": {"agree": 9, "disagree": 0, "too_close_to_tell": 1}, "mean_difference": -0.144, "mean_absolute_difference_as_percent_of_the_mean_size": 7.8, "mean_absolute_difference_in_changes_between_members_as_percent_of_their_mean_size": 4.0}, "optB88-vdW against rev-vdW-DF2": {"on_each_member's_sign": {"agree": 5, "disagree": 0}, "on_each_pair's_order": {"agree": 9, "disagree": 0, "too_close_to_tell": 1}, "mean_difference": -0.38, "mean_absolute_difference_as_percent_of_the_mean_size": 20.5, "mean_absolute_difference_in_changes_between_members_as_percent_of_their_mean_size": 43.0}, "BEEF-vdW against rev-vdW-DF2": {"on_each_member's_sign": {"agree": 5, "disagree": 0}, "on_each_pair's_order": {"agree": 9, "disagree": 0, "too_close_to_tell": 1}, "mean_difference": 0.342, "mean_absolute_difference_as_percent_of_the_mean_size": 18.5, "mean_absolute_difference_in_changes_between_members_as_percent_of_their_mean_size": 19.1}}}, {"quantity": "the change of work function, in eV", "methods_and_checks": ["Plane-wave PAW DFT in VASP 6.6.1, at 0 K with no vibrations. rev-vdW-DF2 relaxed the structures, and r²SCAN+rVV10, optB88-vdW and BEEF-vdW are single points on those. This slab is thin: with four more planes, one layer's change of work function grew by 0.29 eV (12%), and the energy moved by at most 0.05 eV (4%). These calculations missed our marks against measured monolayers, as their changes of work function are off by 69 to 87%, mostly too negative, and their energies are unchecked. A second, harder search of 55 random layers found a packing over 0.1 eV lower for 3 of them, by up to 0.3 eV (16%). It moved their changes of work function, which depend strongly on the packing, by about 0.14 eV (12%) on average, and by up to 1.6 eV."], "members": [{"member": "R = butyl", "note": "Protons moved as it relaxed. In each cell the molecules have given 2 to the face, where by the equation they give 3. The values are of the relaxed structure.", "rev-vdW-DF2": 1.92, "r²SCAN+rVV10": 2.07, "optB88-vdW": 1.96, "BEEF-vdW": 2.05}, {"member": "R = phenyl", "note": "Protons moved as it relaxed. In each cell the molecules have given 2 to the face, where by the equation they give 3. The values are of the relaxed structure.", "rev-vdW-DF2": 2.26, "r²SCAN+rVV10": 2.42, "optB88-vdW": 2.3, "BEEF-vdW": 2.4}, {"member": "R = octyl", "note": "Protons moved as it relaxed. In each cell the molecules have given 2 to the face, where by the equation they give 3. The values are of the relaxed structure.", "rev-vdW-DF2": 1.9, "r²SCAN+rVV10": 2.05, "optB88-vdW": 1.94, "BEEF-vdW": 2.01}, {"member": "R = dodecyl", "note": "Protons moved as it relaxed. In each cell the molecules have given 2 to the face, where by the equation they give 3. The values are of the relaxed structure.", "rev-vdW-DF2": 1.92, "r²SCAN+rVV10": 2.07, "optB88-vdW": 1.96, "BEEF-vdW": 2.04}, {"member": "R = octadecyl", "note": "Protons moved as it relaxed. In each cell the molecules have given 2 to the face, where by the equation they give 3. The values are of the relaxed structure.", "rev-vdW-DF2": 1.89, "r²SCAN+rVV10": 2.05, "optB88-vdW": 1.93, "BEEF-vdW": 2.01}], "agreement": {"margin": 0.3, "all methods": {"on_each_member's_sign": {"agree": 5, "disagree": 0}, "on_each_pair's_order": {"agree": 4, "disagree": 0, "too_close_to_tell": 6}}, "r²SCAN+rVV10 against rev-vdW-DF2": {"on_each_member's_sign": {"agree": 5, "disagree": 0}, "on_each_pair's_order": {"agree": 4, "disagree": 0, "too_close_to_tell": 6}, "mean_difference": 0.154, "mean_absolute_difference_as_percent_of_the_mean_size": 7.8, "mean_absolute_difference_in_changes_between_members_as_percent_of_their_mean_size": null}, "optB88-vdW against rev-vdW-DF2": {"on_each_member's_sign": {"agree": 5, "disagree": 0}, "on_each_pair's_order": {"agree": 4, "disagree": 0, "too_close_to_tell": 6}, "mean_difference": 0.04, "mean_absolute_difference_as_percent_of_the_mean_size": 2.0, "mean_absolute_difference_in_changes_between_members_as_percent_of_their_mean_size": null}, "BEEF-vdW against rev-vdW-DF2": {"on_each_member's_sign": {"agree": 5, "disagree": 0}, "on_each_pair's_order": {"agree": 4, "disagree": 0, "too_close_to_tell": 6}, "mean_difference": 0.124, "mean_absolute_difference_as_percent_of_the_mean_size": 6.3, "mean_absolute_difference_in_changes_between_members_as_percent_of_their_mean_size": null}}}]}